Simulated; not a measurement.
{"subject": "Segregation of H to the Σ11 (113)[1-10] symmetric tilt boundary of Ag (fcc)", "series": ["Guests at the Σ11 (113)[1-10] symmetric tilt boundary of Ag (fcc), in which the guest changes", "H at the grain boundaries of Ag (fcc), in which the boundary changes", "H at the Σ11 (113)[1-10] symmetric tilt boundary of fcc metals, in which the host changes"], "method": "Plane-wave PAW r²SCAN, at a cutoff of 510 eV, with no spin–orbit coupling, zero-point energy or entropy. The periodic cell has 110 sites and one guest for every 0.70 nm² of the boundary, 8.7 Å from its images. Its size is fixed, and its second boundary, whose atoms are held, is 13.8 Å away. The learned potential PET-MAD proposed forms at the boundary from 46 starts. r²SCAN relaxed 13 of those forms, mostly the likeliest to be lowest. The perfect crystal, in a cell of 108 sites, was searched likewise. The starts had the guest both on sites and in holes, and an atom that it replaces goes to the perfect crystal. A guest beside a vacancy wasn't tried, and a large one may lie lower there. Relaxations ran to 0.015 eV/Å, looser than the program's default, on 6 k-points with a Gaussian smearing of 0.25 eV. Each energy is a single point on 30 k-points, at a smearing of 0.15 eV, with a search for lower electronic states, extrapolated to no smearing. In those the program solves a few k-points and interpolates to the rest, which isn't its default, and the search's trials take a coarser mesh. The other cells' meshes are about as dense. The other methods are such single points on r²SCAN's lowest structures, scaled to their own volume of Ag: PBEsol (480 eV, lengths × 0.9869) and RPBE (480 eV, lengths × 1.0255). Neighbours are an element's atoms up to 1.25 times as far as its nearest. A segregation energy is a form's energy less that of the guest's lowest form in the perfect crystal, so a negative one means that the boundary binds it. Whether the guest would dissolve or precipitate isn't tested.", "known_errors": "In our tests on 14 cases in metals, twice the area moved the lowest segregation energy by 0.04 eV on average (6% of the mean size, and at most 0.20 eV), and the change in the work of separation by 0.05 eV on average (5% of the mean size, and at most 0.39 eV). Harder searches on other potentials found a form over 0.05 eV lower, in the bulk or at the boundary, in none of 40 random cases, and on the faces in 1 of 40.", "lab_check": "This sort missed its lab check, of segregation energies in metals. Differences between guests' enthalpies in one metal were off by 0.43 eV, or 139% of their measured size. The median of three of our higher-energy boundaries stood for a polycrystal. Ours is the lowest site's energy at 0 K, while a measurement is made hot, and averages over many sites.", "clean_boundary": {"method": "r²SCAN", "crystal": "fcc", "sigma": 11, "disorientation_deg": 50.48, "energy_J_m2": 0.181, "excess_volume_A": 0.16, "work_of_separation_J_m2": 1.95, "roomiest_hole_radius_A": 2.21, "roomiest_hole_radius_in_the_bulk_A": 2.05, "repeat_in_coincidence_cells": 1, "found_by": "A search of 4,305 trials on interatomic potentials, ranked by the learned PET-MAD, varied the grains' slide, the boundary's number of atoms and its repeat, at the crystal's composition. r²SCAN relaxed the lowest candidates, and this is the lowest of those that ended soundly, or the simplest that ties with it."}, "in_the_perfect_crystal": [{"form": "interstitial", "r²SCAN": {"nearest_site_of_the_clean_cell_A": 2.05, "guest_to_neighbours_A": {"Ag": [2.09, 2.09, 2.09, 2.09, 2.09, 2.09]}, "guest_Voronoi_volume_A3": 9.2, "largest_move_of_the_host_A": 0.04, "guest_Bader_charge_e": -0.21}}, {"form": "interstitial", "r²SCAN": {"nearest_site_of_the_clean_cell_A": 1.77, "guest_to_neighbours_A": {"Ag": [1.87, 1.87, 1.87, 1.88]}, "guest_Voronoi_volume_A3": 10.4, "largest_move_of_the_host_A": 0.1, "guest_Bader_charge_e": -0.2, "above_the_lowest_eV": 0.06}}], "at_the_boundary": [{"form": "interstitial, on the plane", "such_places_per_nm2": 7.16, "r²SCAN": {"nearest_site_of_the_clean_cell_A": 1.86, "guest_to_neighbours_A": {"Ag": [1.99, 2.05, 2.05, 2.05, 2.05]}, "guest_Voronoi_volume_A3": 10.5, "largest_move_of_the_host_A": 0.14, "guest_Bader_charge_e": -0.21, "segregation_energy_eV": -0.08}}, {"form": "interstitial, 0.8 Å from the plane", "such_places_per_nm2": 14.31, "r²SCAN": {"nearest_site_of_the_clean_cell_A": 1.9, "guest_to_neighbours_A": {"Ag": [1.95, 2.06, 2.06, 2.14, 2.15]}, "guest_Voronoi_volume_A3": 10.4, "largest_move_of_the_host_A": 0.08, "guest_Bader_charge_e": -0.2, "segregation_energy_eV": -0.06}}, {"form": "interstitial, on the plane", "such_places_per_nm2": 14.31, "r²SCAN": {"nearest_site_of_the_clean_cell_A": 1.83, "guest_to_neighbours_A": {"Ag": [1.89, 1.9, 1.9]}, "guest_Voronoi_volume_A3": 10.9, "largest_move_of_the_host_A": 0.07, "guest_Bader_charge_e": -0.19, "segregation_energy_eV": -0.03}}, {"form": "interstitial, 1.5 Å from the plane", "such_places_per_nm2": 14.31, "r²SCAN": {"nearest_site_of_the_clean_cell_A": 1.74, "guest_to_neighbours_A": {"Ag": [1.87, 1.89, 1.9, 1.9]}, "guest_Voronoi_volume_A3": 10.8, "largest_move_of_the_host_A": 0.13, "guest_Bader_charge_e": -0.21, "segregation_energy_eV": -0.02}}, {"form": "interstitial, 0.9 Å from the plane", "such_places_per_nm2": 14.31, "r²SCAN": {"nearest_site_of_the_clean_cell_A": 1.75, "guest_to_neighbours_A": {"Ag": [1.88, 1.88, 1.91, 1.91]}, "guest_Voronoi_volume_A3": 10.4, "largest_move_of_the_host_A": 0.14, "guest_Bader_charge_e": -0.2, "segregation_energy_eV": 0.0}}, {"form": "interstitial, 3.1 Å from the plane", "such_places_per_nm2": 14.31, "r²SCAN": {"nearest_site_of_the_clean_cell_A": 1.94, "guest_to_neighbours_A": {"Ag": [2.01, 2.09, 2.09, 2.12, 2.12, 2.14]}, "guest_Voronoi_volume_A3": 9.2, "largest_move_of_the_host_A": 0.08, "guest_Bader_charge_e": -0.2, "segregation_energy_eV": 0.02}}], "lowest_form": {"segregation_energy_eV": {"r²SCAN": -0.08, "PBEsol": -0.09, "RPBE": -0.06}, "agreement": "The methods agree on the sign. In r²SCAN, PBEsol and RPBE the boundary binds the guest. They span 0.03 eV, or 33% of the largest."}, "cohesion": {"method": "The cell is parted at the weakest cut that was found for the clean boundary (others may be as weak) by 13 Å of vacuum, with a dipole correction, and relaxed. The change in the work of separation is the guest's energy on the faces less that in its lowest form at the boundary (Rice and Wang's measure), so a positive one strengthens it and a negative one embrittles it. This is ideal brittle parting, with no plasticity, and it matters only as far as the guest gathers there. r²SCAN relaxed 6 of the potential's forms on the faces.", "lab_check": "This sort passed its lab check, of the sign of a guest's effect on cohesion in metals. Most of those measurements are loose, and the size of the change is unchecked.", "with_the_guest_in_its_lowest_form_on_or_just_under_either_face": {"form": "added, 1.1 Å beyond the outermost plane of a face", "r²SCAN": {"guest_to_neighbours_A": {"Ag": [1.81, 1.81]}, "largest_move_of_the_host_A": 0.07, "guest_Bader_charge_e": -0.25, "change_in_work_function_eV": 0.24, "segregation_energy_eV": -0.57}, "change_in_work_of_separation_eV_per_guest": {"r²SCAN": -0.49, "PBEsol": -0.38, "RPBE": -0.44}, "at_this_coverage": {"r²SCAN": {"J_m2": -0.11, "percent_of_the_clean_work": -5.8}}, "agreement": "The methods agree on the sign. In r²SCAN, PBEsol and RPBE it lowers the work of separation of the boundary. They span 0.11 eV, or 22% of the largest."}, "with_the_guest_left_where_that_cut_finds_it": "the same form"}, "structure": {"about": "The lowest form at the boundary, relaxed in r²SCAN, in Å, from the guest outwards. The boundary is normal to z.", "cell": [[7.257, 4.814, 0.0], [-7.257, 4.814, 0.0], [0.0, 0.0, 27.546]], "atoms": "H 0.00 0.00 0.00; Ag 0.00 -1.99 0.00; Ag -1.48 0.31 -1.39; Ag 1.48 0.31 1.39; Ag 1.48 0.31 -1.39; Ag -1.48 0.31 1.39; Ag 1.46 2.95 0.00; Ag -1.46 2.95 0.00; Ag 2.92 -1.92 0.00; Ag -2.92 -1.92 0.00; Ag 0.00 2.52 -2.54; Ag 0.00 2.52 2.54; Ag -1.45 -2.32 -2.54; Ag 1.46 -2.32 -2.54; Ag 1.45 -2.32 2.54; Ag -1.46 -2.32 2.54; Ag 0.00 -0.12 -3.83; Ag 0.00 -0.12 3.83; Ag 4.35 0.31 1.38; Ag -4.35 0.31 -1.37; Ag 4.35 0.31 -1.37; Ag -4.35 0.31 1.38; Ag -2.90 2.51 -2.53; Ag 2.90 2.51 2.53; Ag 2.90 2.51 -2.53; Ag -2.90 2.51 2.53; Ag 0.00 -4.51 1.38; Ag 0.00 -4.51 -1.38; Ag 2.90 -0.12 3.82; Ag -2.90 -0.12 -3.82; Ag 2.90 -0.12 -3.82; Ag -2.90 -0.12 3.82; Ag 1.45 2.07 5.03; Ag -1.45 2.08 -5.03; Ag -1.45 2.07 5.03; Ag 1.45 2.08 -5.03; Ag 0.00 -2.73 -5.03; Ag 0.00 -2.73 5.03; Ag 2.90 -2.74 5.03; Ag -2.90 -2.73 -5.03; Ag -2.91 -2.74 5.03; Ag 2.91 -2.73 -5.03; Ag 1.45 -0.55 6.29; Ag -1.45 -0.55 6.29; Ag -1.45 -0.55 -6.29; Ag 1.45 -0.55 -6.29; Ag 5.80 -0.12 3.83; Ag -5.80 -0.12 -3.83; Ag 5.80 -0.12 -3.83; Ag -5.80 -0.12 3.83; Ag 0.00 4.26 6.29; Ag 0.00 4.26 -6.29; Ag 4.35 -0.55 6.29; Ag -4.35 -0.55 -6.29; Ag -4.35 -0.55 6.29; Ag 4.35 -0.55 -6.29; Ag 0.00 1.64 7.50; Ag 0.00 1.64 -7.50; Ag 2.90 1.64 7.50; Ag -2.90 1.64 7.50; Ag -2.90 1.64 -7.50; Ag 2.90 1.64 -7.50; Ag 1.45 -3.17 7.50; Ag -1.45 -3.17 7.50; Ag -1.45 -3.17 -7.50; Ag 1.45 -3.17 -7.50; Ag 0.00 -0.99 8.76; Ag 0.00 -0.99 -8.76; Ag 2.90 -0.99 8.76; Ag -2.90 -0.99 8.76; Ag -2.90 -0.99 -8.76; Ag 2.90 -0.99 -8.76; Ag 1.45 3.83 8.76; Ag -1.45 3.83 8.76; Ag -1.45 3.83 -8.76; Ag 1.45 3.83 -8.76; Ag 1.45 1.21 9.96; Ag -1.45 1.21 9.96; Ag -1.45 1.21 -9.96; Ag 1.45 1.21 -9.96; Ag 0.00 -3.60 9.96; Ag 0.00 -3.60 -9.96; Ag 4.35 1.21 9.96; Ag -4.35 1.21 9.96; Ag -4.35 1.21 -9.96; Ag 4.35 1.21 -9.96; Ag 1.45 -1.42 11.25; Ag -1.45 -1.42 11.25; Ag 1.45 -1.42 -11.26; Ag -1.45 -1.42 -11.26; Ag 0.00 3.40 11.25; Ag 0.00 3.40 -11.26; Ag 4.35 -1.42 11.25; Ag -4.36 -1.42 11.25; Ag -4.35 -1.42 -11.26; Ag 4.35 -1.42 -11.26; Ag 0.00 0.79 12.40; Ag 0.00 0.79 -12.41; Ag 2.90 0.79 12.40; Ag -2.90 0.79 12.40; Ag 2.90 0.79 -12.41; Ag -2.90 0.79 -12.41; Ag 5.81 0.78 12.40; Ag -5.81 0.79 12.40; Ag 5.81 0.78 -12.41; Ag -5.81 0.79 -12.41; Ag 0.00 -1.83 13.77; Ag 1.45 2.98 13.77; Ag -1.45 2.98 13.77; Ag 2.90 -1.83 13.77; Ag -2.90 -1.83 13.77"}, "run_times": ["relaxations with the learned potential PET-MAD, which propose the guest's sites, 4 runs (108 to 110 atoms): 81 to 123 s each on 16 vCPUs (AMD EPYC, Intel Xeon).", "r²SCAN relaxation, 19 runs (108 to 111 atoms): 126 to 1,062 s each on 8 vCPUs (AMD EPYC, Intel Xeon).", "r²SCAN single point, with a search for lower electronic states, in the DFT code, 4 runs (108 to 110 atoms): 261 to 672 s each on 16 vCPUs (Intel Xeon, Intel Xeon 6975P-C).", "PBEsol stresses of the perfect crystal, for its lattice, in the DFT code (1 atoms): 7 s on 16 vCPUs (AMD EPYC).", "PBEsol single point, with a search for lower electronic states, in the DFT code (109 atoms): 140 s on 16 vCPUs (AMD EPYC).", "PBEsol single point, with a search for lower electronic states, in the DFT code, 5 runs (108 to 111 atoms): 21 to 61 s each on one H100.", "RPBE stresses of the perfect crystal, for its lattice, in the DFT code (1 atoms): 5 s on 16 vCPUs (AMD EPYC).", "RPBE single point, with a search for lower electronic states, in the DFT code (109 atoms): 247 s on 16 vCPUs (Intel Xeon Platinum 8488C).", "RPBE single point, with a search for lower electronic states, in the DFT code, 5 runs (108 to 111 atoms): 16 to 35 s each on one H100.", "r²SCAN single point, with a search for lower electronic states, in the DFT code, 9 runs (110 to 111 atoms): 39 to 58 s each on one H100.", "r²SCAN relaxation, 8 runs (110 to 111 atoms): 12 to 19 s each on one H100."]}